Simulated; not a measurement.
{"material": "Au3Cd", "structure_type": "space group Pm-3m", "space_group": "Pm-3m (221)", "method": "Plane-wave PAW DFT, on a perfect, fully ordered crystal. r²SCAN, PBEsol and RPBE each relaxed it at 0 K within its space group, and searched its primitive cell for a lower electronic or magnetic state. Each keeps its own lattice. The main method is r²SCAN, whose lattice and moments any further method takes, with no such search. Spin–orbit coupling is left out unless it's named. The values are thermal means at 295 K over the interpolated bands' Fermi surface, of both spins. ρλ is the resistivity times the mean free path if every state has the same path, and at equal specularity and reflection a lower one usually means that walls and grain boundaries cost less. Its mean is that of the mean conductivity. The ballistic conductance is per area of the named plane. Sheets are counted in the double-zone scheme where the space group sticks bands together. These values have no lab check of their own.", "conventional_cell_by_method": {"r²SCAN": {"a_A": 4.1618}, "PBEsol": {"a_A": 4.1203}, "RPBE": {"a_A": 4.2468}}, "primitive_cell_in_r²SCAN": {"vectors_A": [[4.1618, 0.0, 0.0], [0.0, 4.1618, 0.0], [0.0, 0.0, 4.1618]], "fractional_sites": [["Au", 0.0, 0.5, 0.5], ["Au", 0.5, 0.0, 0.5], ["Au", 0.5, 0.5, 0.0], ["Cd", 0.0, 0.0, 0.0]]}, "by_method": {"r²SCAN": {"rho_lambda_1e-16_ohm_m2": 8.81, "ballistic_conductance_1e15_S_m2": {"(001)": 0.835, "(110)": 0.875, "(111)": 0.848, "mean over all planes": 0.851}, "area_of_both_spins_per_A2": 34.7, "mean_speed_1e5_m_s": 13.7, "states_per_eV_and_atom": 0.284}, "PBEsol": {"rho_lambda_1e-16_ohm_m2": 8.85, "ballistic_conductance_1e15_S_m2": {"(001)": 0.829, "(110)": 0.871, "(111)": 0.84, "mean over all planes": 0.847}, "area_of_both_spins_per_A2": 34.5, "mean_speed_1e5_m_s": 12.5, "states_per_eV_and_atom": 0.302}, "RPBE": {"rho_lambda_1e-16_ohm_m2": 9.09, "ballistic_conductance_1e15_S_m2": {"(001)": 0.811, "(110)": 0.848, "(111)": 0.823, "mean over all planes": 0.825}, "area_of_both_spins_per_A2": 33.6, "mean_speed_1e5_m_s": 12.9, "states_per_eV_and_atom": 0.311}, "r²SCAN with spin–orbit coupling": {"rho_lambda_1e-16_ohm_m2": 9.04, "ballistic_conductance_1e15_S_m2": {"(001)": 0.811, "(110)": 0.853, "(111)": 0.827, "mean over all planes": 0.83}, "area_of_both_spins_per_A2": 33.8, "mean_speed_1e5_m_s": 12.8, "states_per_eV_and_atom": 0.3}, "LAK": {"rho_lambda_1e-16_ohm_m2": 8.65, "ballistic_conductance_1e15_S_m2": {"(001)": 0.851, "(110)": 0.891, "(111)": 0.867, "mean over all planes": 0.867}, "area_of_both_spins_per_A2": 35.4, "mean_speed_1e5_m_s": 14.5, "states_per_eV_and_atom": 0.275}, "TASK": {"rho_lambda_1e-16_ohm_m2": 8.67, "ballistic_conductance_1e15_S_m2": {"(001)": 0.85, "(110)": 0.889, "(111)": 0.866, "mean over all planes": 0.865}, "area_of_both_spins_per_A2": 35.3, "mean_speed_1e5_m_s": 15.0, "states_per_eV_and_atom": 0.264}, "HSE06": {"rho_lambda_1e-16_ohm_m2": 8.89, "ballistic_conductance_1e15_S_m2": {"(001)": 0.823, "(110)": 0.869, "(111)": 0.84, "mean over all planes": 0.844}, "area_of_both_spins_per_A2": 34.4, "mean_speed_1e5_m_s": 15.6, "states_per_eV_and_atom": 0.249}}, "mean_rho_lambda": {"range_across_methods_as_percent_of_their_mean": 4.9, "over_copper's_in_the_same_functional": {"r²SCAN": 1.34, "PBEsol": 1.36, "RPBE": 1.31, "r²SCAN with spin–orbit coupling": 1.37, "LAK": 1.31, "TASK": 1.32, "HSE06": 1.35}}, "sheets_in_r²SCAN_at_0_K_with_at_least_1_percent_of_the_area": [{"copies": 1, "form": "open", "percent_of_the_area": 70.0, "mean_speed_1e5_m_s": 14.1}, {"copies": 1, "form": "open", "percent_of_the_area": 24.0, "mean_speed_1e5_m_s": 12.5}, {"copies": 1, "form": "closed, around holes", "percent_of_the_area": 5.7, "mean_speed_1e5_m_s": 13.2}], "percent_of_the_projected_states_within_0.1_eV_of_the_Fermi_level_in_r²SCAN": {"Au s": 36, "Au p": 22, "Au d": 24, "Cd s": 9, "Cd p": 9}, "run_times": ["r²SCAN relaxation of the crystal, with a search for lower electronic states, in the DFT code (4 atoms): 20 s on 32 vCPUs (Intel Xeon).", "PBEsol relaxation of the crystal, with a search for lower electronic states, in the DFT code (4 atoms): 19 s on 32 vCPUs (Intel Xeon).", "RPBE relaxation of the crystal, with a search for lower electronic states, in the DFT code (4 atoms): 46 s on 32 vCPUs (Intel Xeon).", "r²SCAN Fermi surface, in the DFT code (4 atoms): 12 s on 16 vCPUs (Intel Xeon 6975P-C).", "PBEsol Fermi surface, in the DFT code (4 atoms): 7 s on 16 vCPUs (Intel Xeon).", "RPBE Fermi surface, in the DFT code (4 atoms): 12 s on 16 vCPUs (Intel Xeon).", "r²SCAN with spin–orbit coupling Fermi surface, in the DFT code (4 atoms): 44 s on 16 vCPUs (Intel Xeon).", "LAK Fermi surface, in the DFT code (4 atoms): 8 s on 16 vCPUs (AMD EPYC).", "TASK Fermi surface, in the DFT code (4 atoms): 7 s on 16 vCPUs (AMD EPYC).", "HSE06 Fermi surface, in the DFT code (4 atoms): 20 s on 16 vCPUs (Intel Xeon)."]}